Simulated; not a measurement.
{"formula": "Ba2Fe3B5", "space_group": "C2", "property": "orbital make-up of the electronic states", "method": {"name": "r²SCAN, with Löwdin's projections of the states", "program": "our DFT code", "known_error": "In our tests on 61 crystals, our DFT code and VASP agreed within 0.05 eV on a centre and 1 point on a share nine times in ten, but another choice of orbitals often changes a share by 10 to 60% of itself, and typically moves a centre by 0.1 eV, or by 0.3 for an early metal's d and 0.7 for a metal's p."}, "notes": ["Our DFT code projects the states on free atoms' orbitals, made orthogonal by Löwdin's method, and our own script averages over energy, so counts and shares are approximate.", "A shell's centre is the mean energy of the middle 80% of its filled states, over all its element's atoms, and its marks are the means around their 10% and 90% points. Its count includes its share of the bonds, so a formally empty shell has one too.", "Energies are from the Fermi level, and states are counted down to −12 eV, or −17 for Ba 5p and B 2p. A shell may have gaps between its marks, so its centre is a mean and needn't be a level. Weight in a distant band can pull a mark far out, and the centre too.", "Densities of states are of both spins, and are converged to about 5%, except beside narrow peaks and in dips. Those at the Fermi level are averaged over about 0.1 eV, so beside a steep edge they take in its tail.", "The rest of the states lies in shells that aren't named, such as most elements' outer s, or in no orbital, as between the atoms. Most metals' empty p shells aren't projected on, so their neighbours' counts and shares take in part of that weight.", "The empty d shell of Ba is projected on for the shares, and not for the counts.", "The d shell of Ba is wide enough to take in part of the neighbours' states, so its weight at the Fermi level can be too high.", "These states are calculated without spin–orbit coupling, which would split Ba 5p.", "The remaining notes are on the crystal's structure and ground state.", "r²SCAN can give a metal moments that are too large, or that the real one lacks, and can choose the wrong order."], "caution": "The crystal's structure or ground state is in some doubt; see the notes after the results.", "values": {"filled_shells": {"Ba 5p": {"electrons_per_atom": 5.9, "centre_eV": -13.44, "lower_mark_eV": -14.3, "upper_mark_eV": -10.9}, "Fe 3d": {"electrons_per_atom": 6.7, "centre_eV": -2.54, "lower_mark_eV": -4.5, "upper_mark_eV": -0.8}, "B 2p": {"electrons_per_atom": 2.8, "centre_eV": -3.53, "lower_mark_eV": -8.6, "upper_mark_eV": -1.1}}, "states_at_the_fermi_level_per_eV_per_atom": 0.41, "mean_states_per_eV_per_atom_in_ranges_from_the_fermi_level": {"−1.5 to 0 eV": 0.52, "−0.3 to 0 eV": 0.42, "0 to 0.3 eV": 0.36, "0 to 1.5 eV": 0.49}, "shares_at_the_fermi_level_percent": {"Fe 3d": 58, "B 2p": 20, "Ba 5d": 15, "the rest": 7}, "states_at_the_fermi_level_per_eV_per_atom_of_its_element": {"Ba 5d": 0.31, "Fe 3d": 0.79, "B 2p": 0.16}}, "structure": {"cell": {"a": 11.148, "b": 3.96, "c": 7.723, "beta": 123.67}, "sites": [["Ba", "4c", 0.1722, 0, 0.7821], ["Fe", "2a", 0, 0.2287, 0], ["Fe", "4c", 0.1375, 0.4974, 0.4129], ["B", "2b", 0, 0.4951, 0.5], ["B", "4c", 0.0426, 0.7326, 0.1267], ["B", "4c", 0.1431, 0.0069, 0.3256]], "relaxed_in": "r²SCAN", "starting_structure": "a guess, made by putting other elements into a structure that a learned potential had relaxed, and scaling its cell"}, "ground_state": {"method": "r²SCAN", "program": "our DFT code", "energy_above_hull_meV_per_atom": 325, "magnetic_order": "antiferromagnetic"}, "notes_on_the_results": {"notes": ["Within 1.5 eV of the Fermi level the density of states, per eV and atom and averaged over about 0.1 eV, is highest (0.77) at the lower end of that range. Within 1.5 eV of the Fermi level it is lowest (0.25) at −0.50 eV.", "The remaining notes are on the crystal's structure and ground state.", "In its magnetic order, a distortion strains the crystal by up to 0.3% and shifts atoms by up to 0.03 Å, which is averaged out in the structure that is given."]}, "run_times": {"this_property": ["Our DFT code, r²SCAN single point with density of states, 2 runs (20 atoms, 210 k-points, 1,080-point k-mesh for the density of states, spin-polarised): 14 min each on 16 vCPUs (AMD EPYC).", "Of these, the runs added for the analysis of the shells (methods run: r²SCAN) used 3.7 vCPU-hours.", "Of these, the runs added for the analysis of the Fermi level (methods run: r²SCAN) used 3.6 vCPU-hours.", "A calculation may also rest on runs that weren't added for it."]}}